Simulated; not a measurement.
{"material": "P6₃/mmc La(0001) on Cmc2₁ Si₂N₂O(010)", "family": "metals on semiconductors and insulators", "design": {"substrate": "Si2N2O", "film": "La", "fit": 1}, "method": "One abrupt interface between two stoichiometric slabs in vacuum, at 0 K, with the film strained to the substrate. Indices are on the axes of each space group's standard setting. Each crystal was relaxed beforehand in r²SCAN+rVV10 in VASP. The learned potential PET-MAD ranked its faces and endings, and with D3 chose the arrangement, and but for magnetic metals and some other magnets set the film's thinning and inner displacements and each slab's far face, which DFT holds as they are. r²SCAN+rVV10 in our DFT code (PAW, 480 eV, dipole correction) relaxed up to 6 Å on each side of the interface, and the same atoms of each slab alone, for up to three pairs of endings. The values are those of the pair with the highest work of separation less the cost of its two cuts, which is the potential's less what the bare slabs gain in DFT. Band edges are those of the unstrained bulk crystals in HSE06, plus any spin–orbit shift from r²SCAN in VASP, lined up by the atoms' potentials in each slab's middle, and followed to the interface along any field there.", "check_against_measurements": {"summary": "The barriers were compared with published measurements on 249 pairs, whatever face was measured and with a pair's two barriers related by its measured gap, and were 0.45 eV off for electrons and 0.53 for holes (root mean square), with the largest misses on wide gaps. Their differences between two substrates under one metal beat predicting none, though for electrons only narrowly without the gaps of over 5 eV, but those between two metals on one substrate didn't: they were 0.44 eV off against 0.38, though 70% of those measured at 0.2 eV or more had the right sign. The works were compared with those of 62 pairs, mostly from liquid drops on ceramics or glass and then raised by 28% (the median by which the solid metals' calculated surface energies exceed their liquids' measured surface tensions), and were 0.76 J/m² too high on average, most of all on nitrides, SiC and diamond, and their differences were worse than predicting none (1.04 against 0.54 J/m²). The dipole is unchecked. Where two metals' barriers were calculated to differ by 0.65 eV or more, the measured difference was typically a third of that, so a ranking of metals is the calculation's, and may not hold in real contacts. The 25 electron barriers that were calculated at 0.6 eV or less, with 1.5 eV or more for holes, were 0.5 eV too low on average. About a fifth of the library was added after this comparison: most of its magnets, ordered alloys and semimetals, every crystal of over 24 atoms, and those with Pr, Nd or a noble gas. Eleven electron barriers with those metals, seven of them Cr's, were then 0.77 eV off, or 0.43 without Cr on BN, which was 2.2 eV too low. Three more were stopped unfinished.", "properties": {"electron barrier": {"bar": "missed, with an error in a change of substrate of 0.63 eV, against a bar of 0.40 and 1.31 for predicting no change", "least_change_taken_as_resolved": "0.65 eV"}, "hole barrier": {"bar": "missed, with an error in a change of substrate of 0.80 eV, against a bar of 0.40 and 1.71 for predicting no change", "least_change_taken_as_resolved": "0.8 eV"}}, "failed": {"a barrier's change between two metals on one substrate": "an error of 0.44 eV, against a bar of 0.40 and 0.38 for predicting no change", "work of separation": "an error in a change of 1.04 J/m², against a bar of 0.45 and 0.54 for predicting no change"}}, "known_limit": "Against measurements of liquid metals on crystals with a gap, this method's works of separation did worse than predicting no change. They are those of ideal, clean faces, and can be many times the measured ones, above all on diamond, SiC and nitrides.", "warnings": ["Nothing tests how far the two crystals would react in time, or whether this interface could be grown. Other faces, endings or oxygen contents can give very different values."], "caution": "Some of these results are doubtful; see the notes after them.", "substrate": {"formula": "Si2N2O", "space_group": "Cmc2_1", "lattice_lengths_A": [8.874, 5.489, 4.849], "face": "(010)", "cells_in_the_ending": 1, "outer_planes_before_relaxing": "Si₂N₂, O at 0.5 Å, O at 0.9 Å, Si₂N₂ at 1.3 Å", "on_the_relaxed_bare_face": "each element's outermost atom lies at a depth of 0.0 Å for N, 0.0 Å for O and 0.4 Å for Si", "hse06_gap_eV": 6.65, "r2scan_rvv10_gap_without_spin_orbit_coupling_eV": 5.54, "spin_orbit_coupling_included": false, "bare_ionisation_energy_eV": 7.92, "bare_electron_affinity_eV": 1.27}, "film": {"formula": "La", "space_group": "P6_3/mmc", "lattice_lengths_A": [3.75, 3.75, 11.956], "face": "(0001)", "cells_in_the_ending": 1, "outer_planes_before_relaxing": "La, La at 3.0 Å", "note": "The lattice lengths are the unstrained crystal's, and the bare levels the strained film's.", "bare_work_function_eV": 3.38}, "fit": "7 cells of La(0001) on 2 of Si₂N₂O(010), with [1-540] along [001], in 86.1 Å² and 168 atoms; the film is strained by +3.3% and −2.3% in the plane and −0.6% along its normal", "values": {"electron_barrier_eV": 3.01, "hole_barrier_eV": 3.65, "work_of_separation_J_per_m2": 2.84, "shortest_distance_across_A": 2.44, "interface_dipole_eV": -0.89}, "standard_errors": {}, "definitions": {"electron_barrier_eV": "The substrate's conduction edge less the Fermi level.", "hole_barrier_eV": "The Fermi level less the substrate's valence edge.", "work_of_separation_J_per_m2": "The energy to part the interface into two relaxed slabs, with the film still strained.", "shortest_distance_across_A": "The shortest distance between an atom of the substrate and one of the film.", "interface_dipole_eV": "How far joining raises the film's levels against the substrate's, from where a common vacuum level puts them."}, "search": ["the learned potential PET-MAD, with D3's dispersion, relaxed 32 placings of 2 pairs of endings, and has a work of separation of 2.66 J/m² for this one", "Si₂N₂O ends, before relaxing and in one cell of its face, in Si₂N₂, O at 0.5 Å, O at 0.9 Å, Si₂N₂ at 1.3 Å", "La ends, before relaxing and in one cell of its face, in La, La at 3.0 Å"], "other_endings": ["in the same DFT with Si₂N₂O ending in O, Si₂N₂ at 0.4 Å, Si₂N₂ at 1.9 Å, O at 2.3 Å, which ranks 0.27 J/m² behind: electron barrier 3.28 eV, hole barrier 3.37 eV, dipole −0.66 eV and work of separation 2.77 J/m², with a bare ionisation energy of 7.41 eV for Si₂N₂O and La–N nearest across (its joined cell's furthest atom, of La, moved 1.56 Å; less sure, for a rearranged joined cell and a slab that may have changed form)"], "bonding": "shortest distance across 2.44 Å (La–N, the film's atom first); contacts within 1.17 times their covalent radii and 0.7 Å of both atoms' shortest: La–N 10.5 per nm² at 2.44–3.03 Å, La–O 5.8 per nm² at 2.52–2.87 Å, La–Si 7.0 per nm² at 3.00–3.13 Å", "structure": {"cell_A": [[-9.698, 0.0, 0.0], [-4.849, -8.874, 0.0], [0.0, 0.0, 43.2]], "symbols": "N N Si Si O O Si Si N N N N Si Si O O Si Si N N N N Si Si O O Si Si N N N N Si Si O O Si Si N N N N Si Si O O Si Si N N N N Si Si O O Si Si N N N N Si Si O O Si Si N N N N Si Si O O Si Si N N N N Si Si O O Si Si N N N N Si Si O O Si Si N N N N Si Si O O Si Si N N N N Si Si O O Si Si N N N N Si Si O O Si Si N N N N Si Si O O Si Si N N La La La La La La La La La La La La La La La La La La La La La La La La La La La La", "substrate_atoms": 140, "positions_from_the_learned_potential_A": [[-6.55, -2.57, 7.42], [-6.55, -6.3, 7.43], [-5.05, -2.98, 7.78], [-5.05, -5.89, 7.78], [-9.28, -4.44, 7.41], [-7.17, -8.87, 8.32], [-7.26, -1.6, 8.59], [-7.26, -7.27, 8.59], [-8.93, -2.06, 8.81], [-8.93, -6.82, 8.81], [-6.53, -6.98, 10.17], [-6.53, -1.9, 10.17], [-4.85, -7.3, 10.3], [-4.85, -1.57, 10.3], [-4.54, -0.0, 10.54], [-7.03, -4.44, 11.05], [-7.27, -6.02, 11.39], [-7.27, -2.86, 11.39], [-8.95, -6.38, 11.55], [-8.95, -2.49, 11.55], [-6.52, -2.51, 12.91], [-6.52, -6.37, 12.91], [-4.85, -2.87, 13.05], [-4.85, -6.0, 13.05], [-9.44, -4.44, 13.39], [-2.17, 0.0, 13.8], [-7.27, -1.57, 14.14], [-7.27, -7.31, 14.14], [-8.95, -1.93, 14.29], [-8.95, -6.94, 14.29], [-6.52, -6.94, 15.65], [-6.52, -1.93, 15.65], [-4.85, -7.31, 15.8], [-4.85, -1.57, 15.8], [-4.59, 0.0, 16.14], [-7.02, -4.44, 16.54], [-7.27, -6.0, 16.88], [-7.27, -2.87, 16.88], [-8.95, -6.37, 17.03], [-8.95, -2.51, 17.03], [-6.52, -2.51, 18.4], [-6.52, -6.37, 18.4], [-4.85, -2.87, 18.54], [-4.85, -6.0, 18.54], [-9.44, -4.44, 18.88], [-2.17, 0.0, 19.29], [-7.27, -1.57, 19.63], [-7.27, -7.31, 19.63], [-8.95, -1.93, 19.77], [-8.95, -6.94, 19.77], [-6.53, -6.94, 21.14], [-6.52, -1.93, 21.15], [-4.86, -7.31, 21.27], [-4.85, -1.56, 21.29], [-9.47, -0.0, 21.62], [-7.05, -4.44, 22.07], [-7.28, -6.01, 22.37], [-7.26, -2.86, 22.38], [-8.96, -6.37, 22.52], [-8.94, -2.48, 22.5], [-6.48, -2.51, 23.9], [-6.51, -6.42, 23.86], [-4.82, -2.85, 24.08], [-4.85, -6.09, 24.03], [-9.6, -4.39, 24.29], [-7.27, -0.06, 24.81], [-7.21, -1.71, 25.27], [-7.29, -7.29, 25.17], [-8.89, -2.15, 25.32], [-8.88, -6.59, 25.39], [-1.7, -2.57, 7.42], [-11.4, -6.3, 7.43], [-9.9, -2.98, 7.78], [-9.9, -5.89, 7.78], [-4.43, -4.44, 7.41], [-12.02, -8.87, 8.32], [-2.41, -1.6, 8.59], [-12.11, -7.27, 8.59], [-4.08, -2.06, 8.81], [-4.08, -6.82, 8.81], [-11.38, -6.98, 10.17], [-1.68, -1.9, 10.17], [-9.7, -7.3, 10.3], [-9.7, -1.57, 10.3], [-9.39, -0.0, 10.54], [-11.88, -4.44, 11.05], [-12.12, -6.02, 11.39], [-2.42, -2.86, 11.39], [-4.1, -6.38, 11.55], [-4.1, -2.49, 11.55], [-1.68, -2.51, 12.91], [-11.37, -6.37, 12.91], [-9.7, -2.87, 13.05], [-9.7, -6.0, 13.05], [-4.59, -4.44, 13.39], [-7.02, 0.0, 13.8], [-2.43, -1.57, 14.14], [-12.12, -7.31, 14.14], [-4.1, -1.93, 14.29], [-4.1, -6.94, 14.29], [-11.37, -6.94, 15.65], [-1.68, -1.93, 15.65], [-9.7, -7.31, 15.8], [-9.7, -1.57, 15.8], [-9.44, 0.0, 16.14], [-11.87, -4.44, 16.54], [-12.12, -6.0, 16.88], [-2.43, -2.87, 16.88], [-4.1, -6.37, 17.03], [-4.1, -2.51, 17.03], [-1.68, -2.51, 18.4], [-11.37, -6.37, 18.4], [-9.7, -2.87, 18.54], [-9.7, -6.0, 18.54], [-4.59, -4.44, 18.88], [-7.02, 0.0, 19.29], [-2.43, -1.57, 19.63], [-12.12, -7.31, 19.63], [-4.1, -1.93, 19.77], [-4.1, -6.94, 19.77], [-11.37, -6.93, 21.15], [-1.68, -1.94, 21.14], [-9.7, -7.31, 21.28], [-9.7, -1.56, 21.27], [-9.45, -8.87, 21.62], [-11.89, -4.44, 22.15], [-12.13, -6.03, 22.4], [-2.43, -2.84, 22.39], [-4.1, -6.4, 22.52], [-4.1, -2.48, 22.55], [-1.68, -2.39, 23.89], [-11.38, -6.42, 23.93], [-9.71, -2.77, 23.98], [-9.7, -6.02, 24.02], [-4.57, -4.48, 24.33], [-7.77, -8.82, 24.59], [-2.47, -1.47, 25.18], [-12.12, -7.32, 25.27], [-4.05, -2.2, 25.49], [-4.09, -6.81, 25.39], [-13.31, -7.12, 35.79], [-11.92, -5.4, 33.03], [-4.68, -4.6, 29.94], [-3.08, -4.59, 26.37], [-9.16, -2.05, 35.79], [-7.76, -0.33, 33.03], [-5.34, -8.52, 30.33], [-9.62, -0.17, 26.49], [-7.08, -8.39, 35.79], [-5.68, -6.67, 33.03], [-8.31, -6.09, 29.99], [-6.04, -6.41, 27.86], [-2.92, -3.32, 35.79], [-1.53, -1.6, 33.03], [-4.34, -0.81, 30.25], [-2.24, -1.8, 28.28], [-5.69, -0.78, 35.79], [-9.15, -7.93, 33.03], [-12.02, -7.44, 29.4], [-9.7, -8.63, 26.45], [-6.39, -4.58, 35.79], [-4.99, -2.86, 33.03], [-8.04, -2.25, 30.03], [-5.81, -2.74, 27.83], [-9.85, -5.85, 35.79], [-8.45, -4.13, 33.03], [-11.05, -3.98, 30.08], [-8.85, -4.31, 26.7]], "relaxed_positions_A": [[-6.55, -2.57, 7.42], [-6.55, -6.3, 7.43], [-5.05, -2.98, 7.78], [-5.05, -5.89, 7.78], [-9.28, -4.44, 7.41], [-7.17, -8.87, 8.32], [-7.26, -1.6, 8.59], [-7.26, -7.27, 8.59], [-8.93, -2.06, 8.81], [-8.93, -6.82, 8.81], [-6.53, -6.98, 10.17], [-6.53, -1.9, 10.17], [-4.85, -7.3, 10.3], [-4.85, -1.57, 10.3], [-4.54, -0.0, 10.54], [-7.03, -4.44, 11.05], [-7.27, -6.02, 11.39], [-7.27, -2.86, 11.39], [-8.95, -6.38, 11.55], [-8.95, -2.49, 11.55], [-6.52, -2.51, 12.91], [-6.52, -6.37, 12.91], [-4.85, -2.87, 13.05], [-4.85, -6.0, 13.05], [-9.44, -4.44, 13.39], [-2.17, 0.0, 13.8], [-7.27, -1.57, 14.14], [-7.27, -7.31, 14.14], [-8.95, -1.93, 14.29], [-8.95, -6.94, 14.29], [-6.52, -6.94, 15.65], [-6.52, -1.93, 15.65], [-4.85, -7.31, 15.8], [-4.85, -1.57, 15.8], [-4.59, 0.0, 16.14], [-7.02, -4.44, 16.54], [-7.27, -6.0, 16.88], [-7.27, -2.87, 16.88], [-8.95, -6.37, 17.03], [-8.95, -2.51, 17.03], [-6.52, -2.51, 18.4], [-6.52, -6.37, 18.4], [-4.85, -2.87, 18.54], [-4.85, -6.0, 18.54], [-9.44, -4.44, 18.88], [-2.17, 0.0, 19.29], [-7.27, -1.57, 19.63], [-7.27, -7.31, 19.63], [-8.95, -1.93, 19.77], [-8.95, -6.94, 19.77], [-6.52, -6.93, 21.13], [-6.52, -1.93, 21.14], [-4.86, -7.31, 21.28], [-4.85, -1.56, 21.3], [-9.47, -0.0, 21.62], [-7.04, -4.43, 22.08], [-7.28, -6.01, 22.38], [-7.26, -2.85, 22.4], [-8.95, -6.37, 22.52], [-8.94, -2.48, 22.53], [-6.49, -2.48, 23.91], [-6.52, -6.41, 23.87], [-4.83, -2.85, 24.09], [-4.86, -6.07, 24.03], [-9.57, -4.41, 24.33], [-7.32, -0.04, 24.94], [-7.22, -1.72, 25.32], [-7.3, -7.32, 25.16], [-8.91, -2.15, 25.38], [-8.91, -6.65, 25.41], [-1.7, -2.57, 7.42], [-11.4, -6.3, 7.43], [-9.9, -2.98, 7.78], [-9.9, -5.89, 7.78], [-4.43, -4.44, 7.41], [-12.02, -8.87, 8.32], [-2.41, -1.6, 8.59], [-12.11, -7.27, 8.59], [-4.08, -2.06, 8.81], [-4.08, -6.82, 8.81], [-11.38, -6.98, 10.17], [-1.68, -1.9, 10.17], [-9.7, -7.3, 10.3], [-9.7, -1.57, 10.3], [-9.39, -0.0, 10.54], [-11.88, -4.44, 11.05], [-12.12, -6.02, 11.39], [-2.42, -2.86, 11.39], [-4.1, -6.38, 11.55], [-4.1, -2.49, 11.55], [-1.68, -2.51, 12.91], [-11.37, -6.37, 12.91], [-9.7, -2.87, 13.05], [-9.7, -6.0, 13.05], [-4.59, -4.44, 13.39], [-7.02, 0.0, 13.8], [-2.43, -1.57, 14.14], [-12.12, -7.31, 14.14], [-4.1, -1.93, 14.29], [-4.1, -6.94, 14.29], [-11.37, -6.94, 15.65], [-1.68, -1.93, 15.65], [-9.7, -7.31, 15.8], [-9.7, -1.57, 15.8], [-9.44, 0.0, 16.14], [-11.87, -4.44, 16.54], [-12.12, -6.0, 16.88], [-2.43, -2.87, 16.88], [-4.1, -6.37, 17.03], [-4.1, -2.51, 17.03], [-1.68, -2.51, 18.4], [-11.37, -6.37, 18.4], [-9.7, -2.87, 18.54], [-9.7, -6.0, 18.54], [-4.59, -4.44, 18.88], [-7.02, 0.0, 19.29], [-2.43, -1.57, 19.63], [-12.12, -7.31, 19.63], [-4.1, -1.93, 19.77], [-4.1, -6.94, 19.77], [-11.37, -6.93, 21.14], [-1.67, -1.95, 21.13], [-9.7, -7.3, 21.28], [-9.7, -1.57, 21.28], [-9.45, -8.87, 21.62], [-11.89, -4.44, 22.12], [-12.13, -6.02, 22.39], [-2.43, -2.84, 22.39], [-4.1, -6.4, 22.52], [-4.1, -2.47, 22.56], [-1.67, -2.41, 23.89], [-11.37, -6.43, 23.9], [-9.71, -2.79, 24.03], [-9.7, -6.03, 24.04], [-4.57, -4.47, 24.32], [-7.74, -8.84, 24.53], [-2.47, -1.48, 25.18], [-12.12, -7.25, 25.28], [-4.05, -2.21, 25.49], [-4.1, -6.79, 25.39], [-13.6, -6.77, 36.02], [-12.2, -5.05, 33.27], [-4.65, -4.33, 30.29], [-3.24, -4.61, 26.51], [-9.44, -1.7, 36.02], [-8.05, 0.02, 33.27], [-5.42, -8.28, 30.46], [-9.66, -0.11, 26.47], [-7.37, -8.04, 36.02], [-5.97, -6.32, 33.27], [-8.4, -5.61, 30.37], [-6.15, -6.42, 27.94], [-3.21, -2.97, 36.02], [-1.81, -1.25, 33.27], [-4.18, -0.47, 30.26], [-2.17, -1.97, 28.17], [-5.98, -0.44, 36.02], [-9.43, -7.59, 33.27], [-11.85, -6.98, 29.56], [-9.76, -8.68, 26.48], [-6.67, -4.24, 36.02], [-5.28, -2.52, 33.27], [-7.9, -1.79, 30.19], [-5.85, -2.69, 27.89], [-10.14, -5.51, 36.02], [-8.74, -3.79, 33.27], [-10.97, -3.44, 30.51], [-8.98, -4.39, 26.78]], "largest_force_eV_per_A": 0.072}, "notes_on_the_results": {"warnings": ["The joined cell has rearranged, moving an atom of La in La by 1.6 Å, and another search could end elsewhere.", "In the joined cell, through much of the slab of La, some distances between neighbours have changed by about 0.4 Å beyond any strain, so it may no longer have the structure that is named."]}, "run_times": ["structure search with the learned potential PET-MAD and D3 (168 atoms): 820 s on 16 vCPUs (AMD EPYC).", "r²SCAN+rVV10 potentials and edges of a bulk crystal in our DFT code (10 atoms): 12 s on 16 vCPUs (AMD EPYC).", "HSE06 band edges of a bulk crystal in our DFT code (10 atoms): 7 s on 16 vCPUs (AMD EPYC).", "r²SCAN+rVV10 relaxation of a slab in our DFT code, 5 runs (140 to 168 atoms): 87 to 848 s each on 16 vCPUs (Intel Xeon).", "r²SCAN+rVV10 single point of a slab in our DFT code, 4 runs (140 to 168 atoms): 65 to 352 s each on 16 vCPUs (AMD EPYC, Intel Xeon).", "r²SCAN+rVV10 relaxation of a slab in our DFT code (28 atoms): 105 s on 16 vCPUs (Intel Xeon).", "r²SCAN+rVV10 single point of a slab in our DFT code (28 atoms): 176 s on 16 vCPUs (Intel Xeon)."]}